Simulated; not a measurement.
{"property": "ideal strength in uniaxial strain", "host": "CoAl", "host_structure": "B2", "load": "uniaxial strain normal to (1 0 0)", "series": ["Ideal strengths of B2 CoAl", "The ideal strength of B2 crystals in uniaxial strain normal to (1 0 0)"], "definition": "The crystal is stretched along z, the normal to (1 0 0), with that plane's lattice held, as in a film on a rigid substrate. Its atoms relax, and its planes may slide. The x axis is along [0 1 0]. The ideal strength is the first peak of the true stress against the engineering strain, along a path that keeps the cell's periodicity and the symmetry that the load leaves. It is an upper bound for a crystal with no defects, and real ones usually fail far below it.", "method": "r²SCAN, PBEsol and RPBE each relaxed the crystal and followed its own path, in VASP 6.6.1 (a patched build), in a cell of 2 atoms with 6,750 k-points and Methfessel–Paxton smearing of 0.2 eV. All values are from plane waves to 600 eV and the PAW datasets Co_sv_GW and Al. Stresses were corrected for the basis's Pulay stress. An optimiser of ours relaxed whatever the load's symmetry leaves free, until what was left should change the stress by about 1% or 0.02 GPa, though a point, even the peak, can be some 6% high where the crystal is about to give way. A fall of under 2% or 0.12 GPa isn't counted as a peak. The peak is the highest calculated point, so its strain can be off by half a step, and its stress can be about 2% low. The runs had no spin. r²SCAN's path was tested near its highest stress, and further back if it was unstable there. The test took the phonons by finite displacements (Phonopy), at the 16 wavevectors of a supercell of 32 atoms with 216 k-points, and long waves in every direction from the elastic constants under that stress. It misses instabilities at other wavevectors, and any that has healed by that strain. Wavevectors are in the conventional cell's reciprocal vectors. A long wave's stiffness isn't given where a phonon at Γ is imaginary. There is no spin–orbit coupling, zero-point motion or temperature.", "known_errors": "Values of this sort haven't been checked against measurements. In a sample of cases, a finer k-mesh with less smearing moved most peaks by under 1%, but several metals' by up to 7%. Where a curve pauses, the mesh can also decide whether that pause counts as the first peak, and so change the value severalfold. Single points in a second code, our DFT code, on the same structures gave most peak stresses within 2%, and all over 1 GPa within 6%. A metal's first slope is less certain than its peak. ", "doubts": ["Some of these results are doubtful; see the notes after them."], "peak_stress_GPa": {"r2SCAN": 41.7, "PBEsol": 40.1, "RPBE": 34.4}, "agreement": "The methods span 7.3 GPa, or 19% of their mean size.", "strain_at_the_peak_percent": {"r2SCAN": 57.0, "PBEsol": 57.0, "RPBE": 57.0}, "how_the_path_ends": {"r2SCAN, PBEsol and RPBE": "The stress passes through a smooth peak."}, "earlier_instability": "In r²SCAN the path becomes unstable at about 29.0% strain and 35.6 GPa, which is 85% of its highest stress, by a soft phonon at q = (0.5, 0, 0.5). Beyond that the crystal would leave this path. It may fail there, or turn into a less symmetric form that carries more, which wasn't followed.", "peak_stress_over_modulus_under_this_load_r2SCAN": 0.12, "unstrained_crystal": {"space_group": "Pm-3m (221)", "conventional_cell_to_which_the_indices_refer": {"r2SCAN": {"a_ang": 2.82}, "PBEsol": {"a_ang": 2.824}, "RPBE": {"a_ang": 2.873}}, "modulus_under_this_load_from_the_elastic_constants_r2SCAN_GPa": 348, "the_same_from_a_parabola_through_the_path's_first_three_points_r2SCAN_GPa": 344, "structure_r2SCAN": {"cell_ang": [[0.0, 0.0, 2.82], [2.82, 0.0, 0.0], [0.0, 2.82, 0.0]], "atoms_ang": ["Co 0.000 0.000 0.000", "Al 1.410 1.410 1.410"]}}, "path_r2SCAN": {"columns": ["strain_percent", "stress_GPa", "energy_meV_per_atom", "volume_change_percent", "the_Co–Co_bond_that_stretches_most_ang"], "rows": ["0.0 | 0.0 | 0.0 | 0.0 | 2.82", "1.2 | 3.88 | 1.5 | 1.2 | 2.854", "3.0 | 8.79 | 9.4 | 3.0 | 2.904", "6.0 | 15.4 | 34.8 | 6.0 | 2.989", "9.0 | 20.4 | 72.3 | 9.0 | 3.074", "12.0 | 24.5 | 119.2 | 12.0 | 3.158", "15.0 | 27.7 | 173.9 | 15.0 | 3.243", "18.0 | 30.2 | 234.4 | 18.0 | 3.327", "21.0 | 32.2 | 299.7 | 21.0 | 3.412", "24.0 | 33.6 | 368.6 | 24.0 | 3.497", "27.0 | 34.8 | 440.1 | 27.0 | 3.581", "30.0 | 35.9 | 514.2 | 30.0 | 3.666", "33.0 | 36.9 | 590.3 | 33.0 | 3.75", "36.0 | 37.9 | 668.7 | 36.0 | 3.835", "39.0 | 38.7 | 748.8 | 39.0 | 3.919", "42.0 | 39.5 | 830.6 | 42.0 | 4.004", "45.0 | 40.3 | 914.1 | 45.0 | 4.089", "48.0 | 40.9 | 999.0 | 48.0 | 4.173", "51.0 | 41.3 | 1085.0 | 51.0 | 4.258", "54.0 | 41.6 | 1171.9 | 54.0 | 4.342", "57.0 | 41.7 | 1259.2 | 57.0 | 4.427", "60.0 | 41.7 | 1346.4 | 60.0 | 4.512", "63.0 | 41.4 | 1433.3 | 63.0 | 4.596", "66.0 | 40.9 | 1519.4 | 66.0 | 4.681", "69.0 | 40.2 | 1604.4 | 69.0 | 4.765"]}, "tests_of_stability_r2SCAN": {"columns": ["strain_percent", "lowest_phonon", "stiffness_of_the_softest_long_wave_GPa"], "rows": ["18.0 | 2.95 THz at q = (0.5, 0, 0.5) | 32.1", "27.0 | 1.04 THz at q = (0.5, 0, 0.5) | 18.5", "30.0 | 0.72i THz at q = (0.5, 0, 0.5) | 18.9", "45.0 | 2.77i THz at q = (0, 0.5, 0.5) | –"]}, "path_PBEsol_strain_percent_and_stress_GPa": "0.0 -0.01; 1.2 3.38; 3.0 7.69; 6.0 13.5; 9.0 18.3; 12.0 22.2; 15.0 25.1; 18.0 27.3; 21.0 29.1; 24.0 30.7; 27.0 32.3; 30.0 33.6; 33.0 34.9; 36.0 36.1; 39.0 37.1; 42.0 38.0; 45.0 38.7; 48.0 39.3; 51.0 39.8; 54.0 40.0; 57.0 40.1; 60.0 39.9; 63.0 39.6; 66.0 39.1", "path_RPBE_strain_percent_and_stress_GPa": "0.0 0.05; 1.2 2.96; 3.0 6.7; 6.0 11.8; 9.0 16.0; 12.0 19.4; 15.0 22.0; 18.0 23.9; 21.0 25.5; 24.0 26.8; 27.0 28.1; 30.0 29.3; 33.0 30.3; 36.0 31.3; 39.0 32.1; 42.0 32.8; 45.0 33.4; 48.0 33.9; 51.0 34.2; 54.0 34.4; 57.0 34.4; 60.0 34.2; 63.0 33.9; 66.0 33.3", "at_the_highest_stress_r2SCAN": {"space_group": "P4/mmm (123)", "stresses_xx_yy_zz_yz_xz_xy_GPa_tension_positive": [23.5, 23.5, 41.7, 0.0, 0.0, 0.0], "bonds_in_the_cell_with_their_lengths_unstrained_and_here_ang": ["1 Co–Co: 2.82 to 4.43", "1 Al–Al: 2.82 to 4.43", "8 Co–Al: 2.44 to 2.98", "2 Co–Co: 2.82 to 2.82", "2 Al–Al: 2.82 to 2.82"], "structure": {"cell_ang": [[0.0, 0.0, 4.427], [2.82, 0.0, 0.0], [0.0, 2.82, 0.0]], "atoms_ang": ["Co 0.000 0.000 0.000", "Al 1.410 1.410 2.214"]}}, "notes_on_the_results": {"doubts": ["At the highest stress, r²SCAN has a state with moments of up to 2.03 μB that is 297.9 meV an atom lower. On the same structure its stress is about 26.8 GPa, against 41.7 without spin.", "That order isn't included."]}, "run_times": ["r²SCAN relaxation of the crystal, in VASP (2 atoms): 185 s on 16 vCPUs (Intel Xeon).", "r²SCAN relaxations along the path, in VASP, 3 runs (2 atoms): 548 to 1,234 s each on 16 vCPUs (AMD EPYC, Intel Xeon).", "r²SCAN single point at the peak, and a trial of moments, in VASP (2 atoms): 283 s on 16 vCPUs (Intel Xeon).", "r²SCAN phonons and stiffness of the unstrained crystal, in VASP (32 atoms): 1,684 s on 32 vCPUs (AMD EPYC).", "r²SCAN phonons and stiffness of the strained crystal, in VASP, 4 runs (32 atoms): 4,044 to 5,137 s each on 32 vCPUs (AMD EPYC).", "PBEsol relaxation of the crystal, in VASP (2 atoms): 27 s on 16 vCPUs (Intel Xeon).", "PBEsol relaxations along the path, in VASP (2 atoms): 782 s on 16 vCPUs (AMD EPYC).", "RPBE relaxation of the crystal, in VASP (2 atoms): 32 s on 16 vCPUs (Intel Xeon).", "RPBE relaxations along the path, in VASP (2 atoms): 1,168 s on 16 vCPUs (AMD EPYC)."]}